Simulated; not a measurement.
{"material": "P6/mmm YSi₂(10-10) on Imma MgB₇(010)", "family": "metals on semiconductors and insulators", "design": {"substrate": "MgB7", "film": "YSi2 P6/mmm", "fit": 1}, "method": "One abrupt interface between two stoichiometric slabs in vacuum, at 0 K, with the film strained to the substrate. Indices are on the axes of each space group's standard setting. Each crystal was relaxed beforehand in r²SCAN+rVV10 in VASP. The learned potential PET-MAD ranked its faces and endings, and with D3 chose the arrangement, and but for magnetic metals and some other magnets set the film's thinning and inner displacements and each slab's far face, which DFT holds as they are. r²SCAN+rVV10 in our DFT code (PAW, 480 eV, dipole correction) relaxed up to 6 Å on each side of the interface, and the same atoms of each slab alone, for up to three pairs of endings. The values are those of the pair with the highest work of separation less the cost of its two cuts, which is the potential's less what the bare slabs gain in DFT. Band edges are those of the unstrained bulk crystals in HSE06, plus any spin–orbit shift from r²SCAN in VASP, lined up by the atoms' potentials in each slab's middle, and followed to the interface along any field there.", "check_against_measurements": {"summary": "The barriers were compared with published measurements on 249 pairs, whatever face was measured and with a pair's two barriers related by its measured gap, and were 0.45 eV off for electrons and 0.53 for holes (root mean square), with the largest misses on wide gaps. Their differences between two substrates under one metal beat predicting none, though for electrons only narrowly without the gaps of over 5 eV, but those between two metals on one substrate didn't: they were 0.44 eV off against 0.38, though 70% of those measured at 0.2 eV or more had the right sign. The works were compared with those of 62 pairs, mostly from liquid drops on ceramics or glass and then raised by 28% (the median by which the solid metals' calculated surface energies exceed their liquids' measured surface tensions), and were 0.76 J/m² too high on average, most of all on nitrides, SiC and diamond, and their differences were worse than predicting none (1.04 against 0.54 J/m²). The dipole is unchecked. Where two metals' barriers were calculated to differ by 0.65 eV or more, the measured difference was typically a third of that, so a ranking of metals is the calculation's, and may not hold in real contacts. The 25 electron barriers that were calculated at 0.6 eV or less, with 1.5 eV or more for holes, were 0.5 eV too low on average. About a fifth of the library was added after this comparison: most of its magnets, ordered alloys and semimetals, every crystal of over 24 atoms, and those with Pr, Nd or a noble gas. Eleven electron barriers with those metals, seven of them Cr's, were then 0.77 eV off, or 0.43 without Cr on BN, which was 2.2 eV too low. Three more were stopped unfinished.", "properties": {"electron barrier": {"bar": "missed, with an error in a change of substrate of 0.63 eV, against a bar of 0.40 and 1.31 for predicting no change", "least_change_taken_as_resolved": "0.65 eV"}, "hole barrier": {"bar": "missed, with an error in a change of substrate of 0.80 eV, against a bar of 0.40 and 1.71 for predicting no change", "least_change_taken_as_resolved": "0.8 eV"}}, "failed": {"a barrier's change between two metals on one substrate": "an error of 0.44 eV, against a bar of 0.40 and 0.38 for predicting no change", "work of separation": "an error in a change of 1.04 J/m², against a bar of 0.45 and 0.54 for predicting no change"}}, "known_limit": "Against measurements of liquid metals on crystals with a gap, this method's works of separation did worse than predicting no change. They are those of ideal, clean faces, and can be many times the measured ones, above all on diamond, SiC and nitrides. Our DFT code often warns that a k-mesh, which is shifted off Γ, lacks the crystal's symmetry. For 107 bulk crystals with that warning, the HSE06 gaps were within 0.1 eV of VASP's. Its effect on the slabs is untested.", "warnings": ["Only those faces of MgB₇ that have small cells were tried, so it may have one of lower energy.", "Nothing tests how far the two crystals would react in time, or whether this interface could be grown. Other faces, endings or oxygen contents can give very different values."], "caution": "Some of these results are doubtful; see the notes after them.", "substrate": {"formula": "MgB7", "space_group": "Imma", "lattice_lengths_A": [5.954, 10.416, 8.092], "face": "(010)", "cells_in_the_ending": 1, "outer_planes_before_relaxing": "Mg₂, B₄ at 1.0 Å, B₁₀ at 1.8 Å (the cut goes through a plane of Mg₄, and leaves it partly filled, with Mg₂)", "on_the_relaxed_bare_face": "each element's outermost atom lies at a depth of 0.0 Å for Mg and 1.5 Å for B", "hse06_gap_eV": 2.15, "r2scan_rvv10_gap_without_spin_orbit_coupling_eV": 1.67, "spin_orbit_coupling_included": false, "bare_ionisation_energy_eV": 4.61, "bare_electron_affinity_eV": 2.46}, "film": {"formula": "YSi2", "space_group": "P6/mmm", "lattice_lengths_A": [4.067, 4.067, 3.975], "face": "(10-10)", "cells_in_the_ending": 1, "outer_planes_before_relaxing": "Si, Y at 1.2 Å, Si at 2.3 Å", "on_the_relaxed_bare_face": "each element's outermost atom lies at a depth of 0.0 Å for Si and 1.1 Å for Y", "note": "The lattice lengths are the unstrained crystal's, and the bare levels the strained film's.", "bare_work_function_eV": 4.54}, "fit": "6 cells of YSi₂(10-10) on 2 of MgB₇(010), with [1-210] along [001], in 96.4 Å² and 328 atoms; the film is strained by −0.1% and −0.5% in the plane and +0.6% along its normal", "values": {"electron_barrier_eV": 1.07, "hole_barrier_eV": 1.08, "work_of_separation_J_per_m2": 2.07, "shortest_distance_across_A": 2.05, "interface_dipole_eV": 1.02}, "standard_errors": {}, "definitions": {"electron_barrier_eV": "The substrate's conduction edge less the Fermi level.", "hole_barrier_eV": "The Fermi level less the substrate's valence edge.", "work_of_separation_J_per_m2": "The energy to part the interface into two relaxed slabs, with the film still strained.", "shortest_distance_across_A": "The shortest distance between an atom of the substrate and one of the film.", "interface_dipole_eV": "How far joining raises the film's levels against the substrate's, from where a common vacuum level puts them."}, "search": ["the learned potential PET-MAD, with D3's dispersion, relaxed 32 placings, and has a work of separation of 2.15 J/m² for this one", "MgB₇ ends, before relaxing and in one cell of its face, in Mg₂, B₄ at 1.0 Å, B₁₀ at 1.8 Å (the cut goes through a plane of Mg₄, and leaves it partly filled, with Mg₂)", "YSi₂ ends, before relaxing and in one cell of its face, in Si, Y at 1.2 Å, Si at 2.3 Å"], "other_endings": [], "bonding": "shortest distance across 2.05 Å (Si–B, the film's atom first); contacts within 1.17 times their covalent radii and 0.7 Å of both atoms' shortest: Si–B 6.2 per nm² at 2.05–2.27 Å, Si–Mg 7.3 per nm² at 2.52–2.89 Å, Y–Mg 3.1 per nm² at 3.01–3.38 Å", "structure": {"cell_A": [[0.0, 8.092, 0.0], [-11.909, 0.0, 0.0], [0.0, 0.0, 48.0]], "symbols": "Mg Mg B B B B B B B B B B B B B B B B B B B B B B B B B B B B Mg Mg Mg Mg B B B B B B B B B B B B B B B B B B B B B B B B B B B B Mg Mg Mg Mg B B B B B B B B B B B B B B B B B B B B B B B B B B B B Mg Mg Mg Mg B B B B B B B B B B B B B B B B B B B B B B B B B B B B Mg Mg Mg Mg B B B B B B B B B B B B B B B B B B B B B B B B B B B B Mg Mg Mg Mg B B B B B B B B B B B B B B B B B B B B B B B B B B B B Mg Mg Mg Mg B B B B B B B B B B B B B B B B B B B B B B B B B B B B Mg Mg Mg Mg B B B B B B B B B B B B B B B B B B B B B B B B B B B B Mg Mg Si Y Si Si Y Si Si Y Si Si Y Si Si Y Si Si Y Si Si Y Si Si Y Si Si Y Si Si Y Si Si Y Si Si Y Si Si Y Si Si Y Si Si Y Si Si Y Si Si Y Si Si Y Si Si Y Si Si Y Si Si Y Si Si Y Si Si Y Si Si Y Si", "substrate_atoms": 256, "positions_from_the_learned_potential_A": [[-1.46, 1.99, 6.52], [-5.97, 5.22, 6.99], [-2.96, 4.26, 7.51], [-5.96, 7.85, 7.43], [-3.0, 0.98, 7.89], [-5.93, 3.06, 7.75], [-2.98, 2.67, 8.2], [-5.93, 1.39, 8.19], [-1.5, 3.7, 8.32], [-4.5, 0.35, 8.29], [-4.43, 3.7, 8.29], [-1.46, 0.35, 8.29], [-2.04, 5.39, 8.49], [-5.01, 6.78, 8.51], [-3.9, 5.39, 8.48], [-0.94, 6.77, 8.51], [-3.9, 2.72, 9.79], [-0.93, 1.33, 9.79], [-2.04, 2.72, 9.81], [-5.02, 1.33, 9.78], [-4.44, 4.41, 9.95], [-1.47, 7.73, 9.96], [-1.51, 4.41, 9.97], [-4.48, 7.73, 9.95], [-2.98, 5.47, 10.01], [-5.95, 6.68, 10.02], [-2.98, 7.17, 10.64], [-5.95, 4.97, 10.64], [-2.98, 3.84, 10.86], [-5.95, 0.2, 10.86], [-4.47, 6.07, 11.72], [-1.49, 6.07, 11.72], [-2.98, 1.1, 11.72], [-5.95, 2.95, 11.72], [-5.95, 0.2, 12.59], [-2.98, 3.85, 12.59], [-5.95, 4.98, 12.85], [-2.98, 7.16, 12.85], [-5.95, 6.67, 13.47], [-2.98, 5.47, 13.47], [-4.48, 7.73, 13.51], [-1.51, 4.41, 13.51], [-1.47, 7.73, 13.51], [-4.45, 4.41, 13.51], [-5.03, 1.32, 13.66], [-2.05, 2.72, 13.66], [-0.93, 1.32, 13.66], [-3.9, 2.72, 13.66], [-0.93, 6.77, 14.99], [-3.9, 5.37, 14.99], [-5.03, 6.77, 14.99], [-2.05, 5.37, 14.99], [-1.47, 0.36, 15.14], [-4.45, 3.68, 15.14], [-4.48, 0.36, 15.14], [-1.51, 3.68, 15.14], [-5.95, 1.43, 15.19], [-2.98, 2.62, 15.19], [-5.95, 3.11, 15.8], [-2.98, 0.93, 15.8], [-5.95, 7.89, 16.06], [-2.98, 4.24, 16.06], [-1.49, 2.02, 16.93], [-4.47, 2.02, 16.93], [-5.95, 5.14, 16.93], [-2.98, 7.0, 16.93], [-2.98, 4.24, 17.8], [-5.95, 7.89, 17.8], [-2.98, 0.93, 18.06], [-5.95, 3.11, 18.06], [-2.98, 2.62, 18.67], [-5.95, 1.43, 18.67], [-1.51, 3.68, 18.72], [-4.48, 0.36, 18.72], [-4.45, 3.68, 18.72], [-1.47, 0.36, 18.72], [-2.05, 5.37, 18.87], [-5.03, 6.77, 18.87], [-3.9, 5.37, 18.87], [-0.93, 6.77, 18.87], [-3.9, 2.72, 20.2], [-0.93, 1.32, 20.2], [-2.05, 2.72, 20.2], [-5.03, 1.32, 20.2], [-4.45, 4.41, 20.35], [-1.47, 7.73, 20.35], [-1.51, 4.41, 20.35], [-4.48, 7.73, 20.35], [-2.98, 5.47, 20.39], [-5.95, 6.67, 20.39], [-2.98, 7.16, 21.01], [-5.95, 4.98, 21.01], [-2.98, 3.85, 21.27], [-5.95, 0.2, 21.27], [-4.47, 6.07, 22.14], [-1.49, 6.07, 22.14], [-2.98, 1.1, 22.14], [-5.95, 2.95, 22.14], [-5.94, 0.19, 23.0], [-2.98, 3.83, 23.0], [-5.96, 4.96, 23.2], [-2.98, 7.16, 23.24], [-5.96, 6.65, 23.85], [-2.98, 5.46, 23.86], [-4.49, 7.71, 23.93], [-1.52, 4.41, 23.94], [-1.46, 7.73, 23.92], [-4.46, 4.38, 23.89], [-5.01, 1.3, 24.08], [-2.05, 2.72, 24.1], [-0.91, 1.33, 24.07], [-3.9, 2.7, 24.07], [-0.94, 6.77, 25.4], [-3.96, 5.33, 25.32], [-5.07, 6.73, 25.38], [-2.06, 5.38, 25.39], [-1.44, 0.37, 25.54], [-4.45, 3.65, 25.54], [-4.51, 0.33, 25.58], [-1.55, 3.7, 25.59], [-5.96, 1.36, 25.63], [-2.96, 2.61, 25.64], [-5.98, 3.04, 25.95], [-2.92, 0.94, 26.21], [-6.02, 7.84, 26.44], [-3.04, 4.25, 26.44], [-4.49, 1.99, 27.42], [-3.35, 6.75, 26.98], [-7.41, 1.99, 6.52], [-0.02, 5.22, 6.99], [-8.91, 4.26, 7.51], [-0.01, 7.85, 7.43], [-8.95, 0.98, 7.89], [-11.88, 3.06, 7.75], [-8.94, 2.67, 8.2], [-11.88, 1.39, 8.19], [-7.46, 3.7, 8.32], [-10.45, 0.35, 8.29], [-10.39, 3.7, 8.29], [-7.41, 0.35, 8.29], [-8.0, 5.39, 8.49], [-10.96, 6.78, 8.51], [-9.86, 5.39, 8.48], [-6.89, 6.77, 8.51], [-9.86, 2.72, 9.79], [-6.88, 1.33, 9.79], [-8.0, 2.72, 9.81], [-10.98, 1.33, 9.78], [-10.39, 4.41, 9.95], [-7.43, 7.73, 9.96], [-7.46, 4.41, 9.97], [-10.44, 7.73, 9.95], [-8.93, 5.47, 10.01], [-11.91, 6.68, 10.02], [-8.93, 7.17, 10.64], [-11.91, 4.97, 10.64], [-8.93, 3.84, 10.86], [-11.91, 0.2, 10.86], [-10.42, 6.07, 11.72], [-7.44, 6.07, 11.72], [-8.93, 1.1, 11.72], [-11.91, 2.95, 11.72], [-11.91, 0.2, 12.59], [-8.93, 3.85, 12.59], [-11.91, 4.98, 12.85], [-8.93, 7.16, 12.85], [-11.91, 6.67, 13.47], [-8.93, 5.47, 13.47], [-10.44, 7.73, 13.51], [-7.46, 4.41, 13.51], [-7.43, 7.73, 13.51], [-10.4, 4.41, 13.51], [-10.98, 1.32, 13.66], [-8.0, 2.72, 13.66], [-6.88, 1.32, 13.66], [-9.86, 2.72, 13.66], [-6.88, 6.77, 14.99], [-9.86, 5.37, 14.99], [-10.98, 6.77, 14.99], [-8.0, 5.37, 14.99], [-7.43, 0.36, 15.14], [-10.4, 3.68, 15.14], [-10.44, 0.36, 15.14], [-7.46, 3.68, 15.14], [-11.91, 1.43, 15.19], [-8.93, 2.62, 15.19], [-11.91, 3.11, 15.8], [-8.93, 0.93, 15.8], [-11.91, 7.89, 16.06], [-8.93, 4.24, 16.06], [-7.44, 2.02, 16.93], [-10.42, 2.02, 16.93], [-11.91, 5.14, 16.93], [-8.93, 7.0, 16.93], [-8.93, 4.24, 17.8], [-11.91, 7.89, 17.8], [-8.93, 0.93, 18.06], [-11.91, 3.11, 18.06], [-8.93, 2.62, 18.67], [-11.91, 1.43, 18.67], [-7.46, 3.68, 18.72], [-10.44, 0.36, 18.72], [-10.4, 3.68, 18.72], [-7.43, 0.36, 18.72], [-8.0, 5.37, 18.87], [-10.98, 6.77, 18.87], [-9.86, 5.37, 18.87], [-6.88, 6.77, 18.87], [-9.86, 2.72, 20.2], [-6.88, 1.32, 20.2], [-8.0, 2.72, 20.2], [-10.98, 1.32, 20.2], [-10.4, 4.41, 20.35], [-7.43, 7.73, 20.35], [-7.46, 4.41, 20.35], [-10.44, 7.73, 20.35], [-8.93, 5.47, 20.39], [-11.91, 6.67, 20.39], [-8.93, 7.16, 21.01], [-11.91, 4.98, 21.01], [-8.93, 3.85, 21.27], [-11.91, 0.2, 21.27], [-10.42, 6.07, 22.14], [-7.44, 6.07, 22.14], [-8.93, 1.1, 22.14], [-11.91, 2.95, 22.14], [-11.9, 0.2, 23.01], [-8.93, 3.84, 22.98], [-0.01, 4.97, 23.23], [-8.93, 7.17, 23.21], [-11.91, 6.66, 23.88], [-8.93, 5.46, 23.82], [-10.43, 7.73, 23.92], [-7.46, 4.41, 23.89], [-7.42, 7.72, 23.88], [-10.41, 4.4, 23.88], [-10.95, 1.32, 24.08], [-7.99, 2.72, 24.06], [-6.87, 1.32, 24.06], [-9.84, 2.71, 24.06], [-6.91, 6.75, 25.34], [-9.87, 5.36, 25.31], [-10.97, 6.76, 25.38], [-7.99, 5.37, 25.32], [-7.4, 0.35, 25.51], [-10.38, 3.7, 25.52], [-10.41, 0.35, 25.56], [-7.46, 3.69, 25.53], [-11.9, 1.4, 25.62], [-8.89, 2.64, 25.61], [-0.03, 3.11, 25.98], [-8.83, 1.01, 26.21], [-11.89, 7.91, 26.41], [-8.91, 4.27, 26.38], [-10.42, 2.12, 27.34], [-9.0, 6.87, 26.88], [-11.86, 6.63, 41.48], [-9.88, 4.61, 40.39], [-11.86, 2.59, 39.2], [-11.86, 4.61, 37.99], [-9.88, 2.59, 36.78], [-11.86, 4.61, 35.67], [-11.86, 6.64, 34.48], [-9.85, 4.62, 33.35], [-0.01, 2.56, 32.23], [-11.78, 4.59, 31.02], [-9.96, 2.45, 30.26], [-11.65, 4.5, 28.66], [-11.86, 2.59, 41.48], [-9.88, 0.57, 40.39], [-11.86, 6.63, 39.2], [-11.86, 0.56, 37.99], [-9.88, 6.64, 36.78], [-11.86, 0.57, 35.67], [-11.86, 2.59, 34.48], [-9.85, 0.55, 33.34], [-11.88, 6.62, 32.2], [-0.07, 0.54, 31.02], [-9.96, 6.74, 30.07], [-11.9, 0.16, 28.47], [-3.92, 6.63, 41.48], [-1.94, 4.61, 40.39], [-3.92, 2.59, 39.2], [-3.92, 4.61, 37.99], [-1.94, 2.59, 36.78], [-3.92, 4.61, 35.67], [-3.92, 6.64, 34.48], [-1.98, 4.61, 33.33], [-3.91, 2.3, 31.97], [-3.96, 4.59, 30.98], [-1.84, 2.72, 29.96], [-3.98, 4.52, 28.48], [-3.92, 2.59, 41.48], [-1.94, 0.57, 40.39], [-3.92, 6.63, 39.2], [-3.92, 0.56, 37.99], [-1.94, 6.64, 36.78], [-3.92, 0.57, 35.67], [-3.92, 2.59, 34.48], [-1.96, 0.54, 33.38], [-3.96, 6.86, 31.99], [-3.9, 0.62, 29.94], [-1.89, 6.47, 29.99], [-2.28, 0.61, 28.16], [-7.89, 6.63, 41.48], [-5.91, 4.61, 40.39], [-7.89, 2.59, 39.2], [-7.89, 4.61, 37.99], [-5.91, 2.59, 36.78], [-7.89, 4.61, 35.67], [-7.89, 6.64, 34.48], [-5.88, 4.62, 33.37], [-7.86, 2.67, 32.13], [-7.99, 4.64, 30.49], [-5.99, 2.68, 29.95], [-9.24, 4.52, 28.39], [-7.89, 2.59, 41.48], [-5.91, 0.57, 40.39], [-7.89, 6.63, 39.2], [-7.89, 0.56, 37.99], [-5.91, 6.64, 36.78], [-7.89, 0.57, 35.67], [-7.89, 2.59, 34.48], [-5.93, 0.56, 33.35], [-7.85, 6.56, 32.07], [-7.82, 0.55, 30.8], [-5.92, 6.63, 29.63], [-7.42, 0.71, 27.93]], "relaxed_positions_A": [[-1.46, 1.99, 6.52], [-5.97, 5.22, 6.99], [-2.96, 4.26, 7.51], [-5.96, 7.85, 7.43], [-3.0, 0.98, 7.89], [-5.93, 3.06, 7.75], [-2.98, 2.67, 8.2], [-5.93, 1.39, 8.19], [-1.5, 3.7, 8.32], [-4.5, 0.35, 8.29], [-4.43, 3.7, 8.29], [-1.46, 0.35, 8.29], [-2.04, 5.39, 8.49], [-5.01, 6.78, 8.51], [-3.9, 5.39, 8.48], [-0.94, 6.77, 8.51], [-3.9, 2.72, 9.79], [-0.93, 1.33, 9.79], [-2.04, 2.72, 9.81], [-5.02, 1.33, 9.78], [-4.44, 4.41, 9.95], [-1.47, 7.73, 9.96], [-1.51, 4.41, 9.97], [-4.48, 7.73, 9.95], [-2.98, 5.47, 10.01], [-5.95, 6.68, 10.02], [-2.98, 7.17, 10.64], [-5.95, 4.97, 10.64], [-2.98, 3.84, 10.86], [-5.95, 0.2, 10.86], [-4.47, 6.07, 11.72], [-1.49, 6.07, 11.72], [-2.98, 1.1, 11.72], [-5.95, 2.95, 11.72], [-5.95, 0.2, 12.59], [-2.98, 3.85, 12.59], [-5.95, 4.98, 12.85], [-2.98, 7.16, 12.85], [-5.95, 6.67, 13.47], [-2.98, 5.47, 13.47], [-4.48, 7.73, 13.51], [-1.51, 4.41, 13.51], [-1.47, 7.73, 13.51], [-4.45, 4.41, 13.51], [-5.03, 1.32, 13.66], [-2.05, 2.72, 13.66], [-0.93, 1.32, 13.66], [-3.9, 2.72, 13.66], [-0.93, 6.77, 14.99], [-3.9, 5.37, 14.99], [-5.03, 6.77, 14.99], [-2.05, 5.37, 14.99], [-1.47, 0.36, 15.14], [-4.45, 3.68, 15.14], [-4.48, 0.36, 15.14], [-1.51, 3.68, 15.14], [-5.95, 1.43, 15.19], [-2.98, 2.62, 15.19], [-5.95, 3.11, 15.8], [-2.98, 0.93, 15.8], [-5.95, 7.89, 16.06], [-2.98, 4.24, 16.06], [-1.49, 2.02, 16.93], [-4.47, 2.02, 16.93], [-5.95, 5.14, 16.93], [-2.98, 7.0, 16.93], [-2.98, 4.24, 17.8], [-5.95, 7.89, 17.8], [-2.98, 0.93, 18.06], [-5.95, 3.11, 18.06], [-2.98, 2.62, 18.67], [-5.95, 1.43, 18.67], [-1.51, 3.68, 18.72], [-4.48, 0.36, 18.72], [-4.45, 3.68, 18.72], [-1.47, 0.36, 18.72], [-2.05, 5.37, 18.87], [-5.03, 6.77, 18.87], [-3.9, 5.37, 18.87], [-0.93, 6.77, 18.87], [-3.9, 2.72, 20.2], [-0.93, 1.32, 20.2], [-2.05, 2.72, 20.2], [-5.03, 1.32, 20.2], [-4.45, 4.41, 20.35], [-1.47, 7.73, 20.35], [-1.51, 4.41, 20.35], [-4.48, 7.73, 20.35], [-2.98, 5.47, 20.39], [-5.95, 6.67, 20.39], [-2.98, 7.16, 21.01], [-5.95, 4.98, 21.01], [-2.98, 3.85, 21.27], [-5.95, 0.2, 21.27], [-4.47, 6.07, 22.14], [-1.49, 6.07, 22.14], [-2.98, 1.1, 22.14], [-5.95, 2.95, 22.14], [-5.94, 0.2, 23.01], [-2.98, 3.82, 23.02], [-5.96, 4.97, 23.25], [-2.98, 7.15, 23.28], [-5.96, 6.66, 23.87], [-2.98, 5.45, 23.87], [-4.48, 7.72, 23.95], [-1.52, 4.4, 23.95], [-1.46, 7.73, 23.95], [-4.46, 4.37, 23.92], [-5.01, 1.3, 24.1], [-2.05, 2.71, 24.12], [-0.91, 1.33, 24.11], [-3.9, 2.69, 24.11], [-0.94, 6.76, 25.42], [-3.95, 5.33, 25.35], [-5.07, 6.73, 25.41], [-2.05, 5.36, 25.4], [-1.45, 0.36, 25.57], [-4.45, 3.65, 25.57], [-4.5, 0.33, 25.6], [-1.54, 3.68, 25.61], [-5.96, 1.36, 25.65], [-2.97, 2.61, 25.67], [-5.99, 3.04, 26.02], [-2.94, 0.95, 26.26], [-6.03, 7.86, 26.46], [-3.03, 4.24, 26.46], [-4.52, 2.0, 27.48], [-3.23, 6.77, 26.96], [-7.41, 1.99, 6.52], [-0.02, 5.22, 6.99], [-8.91, 4.26, 7.51], [-0.01, 7.85, 7.43], [-8.95, 0.98, 7.89], [-11.88, 3.06, 7.75], [-8.94, 2.67, 8.2], [-11.88, 1.39, 8.19], [-7.46, 3.7, 8.32], [-10.45, 0.35, 8.29], [-10.39, 3.7, 8.29], [-7.41, 0.35, 8.29], [-8.0, 5.39, 8.49], [-10.96, 6.78, 8.51], [-9.86, 5.39, 8.48], [-6.89, 6.77, 8.51], [-9.86, 2.72, 9.79], [-6.88, 1.33, 9.79], [-8.0, 2.72, 9.81], [-10.98, 1.33, 9.78], [-10.39, 4.41, 9.95], [-7.43, 7.73, 9.96], [-7.46, 4.41, 9.97], [-10.44, 7.73, 9.95], [-8.93, 5.47, 10.01], [-11.91, 6.68, 10.02], [-8.93, 7.17, 10.64], [-11.91, 4.97, 10.64], [-8.93, 3.84, 10.86], [-11.91, 0.2, 10.86], [-10.42, 6.07, 11.72], [-7.44, 6.07, 11.72], [-8.93, 1.1, 11.72], [-11.91, 2.95, 11.72], [-11.91, 0.2, 12.59], [-8.93, 3.85, 12.59], [-11.91, 4.98, 12.85], [-8.93, 7.16, 12.85], [-11.91, 6.67, 13.47], [-8.93, 5.47, 13.47], [-10.44, 7.73, 13.51], [-7.46, 4.41, 13.51], [-7.43, 7.73, 13.51], [-10.4, 4.41, 13.51], [-10.98, 1.32, 13.66], [-8.0, 2.72, 13.66], [-6.88, 1.32, 13.66], [-9.86, 2.72, 13.66], [-6.88, 6.77, 14.99], [-9.86, 5.37, 14.99], [-10.98, 6.77, 14.99], [-8.0, 5.37, 14.99], [-7.43, 0.36, 15.14], [-10.4, 3.68, 15.14], [-10.44, 0.36, 15.14], [-7.46, 3.68, 15.14], [-11.91, 1.43, 15.19], [-8.93, 2.62, 15.19], [-11.91, 3.11, 15.8], [-8.93, 0.93, 15.8], [-11.91, 7.89, 16.06], [-8.93, 4.24, 16.06], [-7.44, 2.02, 16.93], [-10.42, 2.02, 16.93], [-11.91, 5.14, 16.93], [-8.93, 7.0, 16.93], [-8.93, 4.24, 17.8], [-11.91, 7.89, 17.8], [-8.93, 0.93, 18.06], [-11.91, 3.11, 18.06], [-8.93, 2.62, 18.67], [-11.91, 1.43, 18.67], [-7.46, 3.68, 18.72], [-10.44, 0.36, 18.72], [-10.4, 3.68, 18.72], [-7.43, 0.36, 18.72], [-8.0, 5.37, 18.87], [-10.98, 6.77, 18.87], [-9.86, 5.37, 18.87], [-6.88, 6.77, 18.87], [-9.86, 2.72, 20.2], [-6.88, 1.32, 20.2], [-8.0, 2.72, 20.2], [-10.98, 1.32, 20.2], [-10.4, 4.41, 20.35], [-7.43, 7.73, 20.35], [-7.46, 4.41, 20.35], [-10.44, 7.73, 20.35], [-8.93, 5.47, 20.39], [-11.91, 6.67, 20.39], [-8.93, 7.16, 21.01], [-11.91, 4.98, 21.01], [-8.93, 3.85, 21.27], [-11.91, 0.2, 21.27], [-10.42, 6.07, 22.14], [-7.44, 6.07, 22.14], [-8.93, 1.1, 22.14], [-11.91, 2.95, 22.14], [-11.9, 0.22, 23.03], [-8.93, 3.83, 23.0], [-0.01, 4.97, 23.27], [-8.93, 7.16, 23.24], [-11.91, 6.67, 23.9], [-8.93, 5.45, 23.84], [-10.43, 7.73, 23.94], [-7.47, 4.4, 23.91], [-7.42, 7.73, 23.89], [-10.4, 4.4, 23.91], [-10.96, 1.32, 24.11], [-7.99, 2.72, 24.09], [-6.87, 1.32, 24.08], [-9.85, 2.71, 24.1], [-6.91, 6.76, 25.37], [-9.86, 5.37, 25.34], [-10.97, 6.76, 25.41], [-8.0, 5.37, 25.34], [-7.42, 0.37, 25.5], [-10.38, 3.7, 25.55], [-10.41, 0.36, 25.6], [-7.47, 3.69, 25.57], [-11.91, 1.39, 25.68], [-8.89, 2.64, 25.63], [-0.02, 3.08, 25.99], [-8.82, 1.01, 26.26], [-11.89, 7.89, 26.45], [-8.93, 4.27, 26.41], [-10.4, 2.14, 27.4], [-8.97, 6.91, 26.91], [-11.86, 6.8, 41.52], [-9.87, 4.78, 40.43], [-11.86, 2.75, 39.24], [-11.86, 4.77, 38.03], [-9.88, 2.75, 36.83], [-11.86, 4.78, 35.72], [-11.86, 6.8, 34.52], [-9.87, 4.77, 33.45], [-0.03, 2.63, 32.28], [-11.77, 4.67, 31.13], [-9.95, 2.57, 30.34], [-11.69, 4.62, 28.76], [-11.86, 2.75, 41.52], [-9.87, 0.73, 40.43], [-11.86, 6.8, 39.24], [-11.86, 0.73, 38.03], [-9.88, 6.8, 36.83], [-11.86, 0.73, 35.72], [-11.86, 2.75, 34.52], [-9.87, 0.7, 33.42], [-11.88, 6.73, 32.26], [-0.03, 0.62, 31.01], [-9.98, 6.78, 30.14], [-11.94, 0.23, 28.52], [-3.92, 6.8, 41.52], [-1.93, 4.78, 40.43], [-3.92, 2.75, 39.24], [-3.92, 4.77, 38.03], [-1.94, 2.75, 36.83], [-3.92, 4.78, 35.72], [-3.92, 6.8, 34.52], [-1.96, 4.73, 33.4], [-3.9, 2.4, 32.06], [-3.92, 4.64, 30.97], [-1.78, 2.77, 30.0], [-3.98, 4.57, 28.5], [-3.92, 2.75, 41.52], [-1.93, 0.73, 40.43], [-3.92, 6.8, 39.24], [-3.92, 0.73, 38.03], [-1.94, 6.8, 36.83], [-3.92, 0.73, 35.72], [-3.92, 2.75, 34.52], [-1.93, 0.67, 33.45], [-3.96, 6.87, 32.11], [-3.89, 0.7, 29.99], [-1.88, 6.57, 30.08], [-2.31, 0.66, 28.21], [-7.89, 6.8, 41.52], [-5.9, 4.78, 40.43], [-7.89, 2.75, 39.24], [-7.89, 4.77, 38.03], [-5.91, 2.75, 36.83], [-7.89, 4.78, 35.72], [-7.89, 6.8, 34.52], [-5.89, 4.77, 33.41], [-7.87, 2.72, 32.21], [-7.95, 4.74, 30.45], [-5.98, 2.74, 30.03], [-9.27, 4.6, 28.4], [-7.89, 2.75, 41.52], [-5.9, 0.73, 40.43], [-7.89, 6.8, 39.24], [-7.89, 0.73, 38.03], [-5.91, 6.8, 36.83], [-7.89, 0.73, 35.72], [-7.89, 2.75, 34.52], [-5.94, 0.69, 33.4], [-7.85, 6.7, 32.09], [-7.81, 0.58, 30.47], [-5.88, 6.66, 29.6], [-7.33, 0.85, 27.93]], "largest_force_eV_per_A": 0.033}, "notes_on_the_results": {"warnings": ["Alone, the slab of MgB₇ has states deep in its gap, as a face that isn't fully reconstructed does. Its bare levels, the dipole and the work may therefore be far from a real surface's, and so may the line-up where the crystals hardly bond.", "The joined cell has rearranged, moving an atom of Si in YSi₂ by 1.7 Å, and another search could end elsewhere.", "Alone, the slab of MgB₇ has rearranged, moving an atom of Mg by 1.7 Å. Its bare levels are that slab's, and the work is measured against it."]}, "run_times": ["structure search with the learned potential PET-MAD and D3 (328 atoms): 891 s on 16 vCPUs (AMD EPYC).", "r²SCAN+rVV10 potentials and edges of a bulk crystal in our DFT code (32 atoms): 11 s on 16 vCPUs (Intel Xeon).", "HSE06 band edges of a bulk crystal in our DFT code (32 atoms): 22 s on 16 vCPUs (Intel Xeon).", "r²SCAN+rVV10 relaxation of a slab in our DFT code, 3 runs (72 to 328 atoms): 61 to 1,041 s each on 16 vCPUs (Intel Xeon).", "r²SCAN+rVV10 single point of a slab in our DFT code (328 atoms): 282 s on 60 vCPUs (Intel Xeon).", "r²SCAN+rVV10 single point of a slab in our DFT code, 2 runs (72 to 256 atoms): 57 to 298 s each on 16 vCPUs (Intel Xeon)."]}